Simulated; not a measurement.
{"material": "P-3m1 Sc₂C(0001) on Pca2₁ Bi₂MoO₆(110)", "family": "metals on semiconductors and insulators", "design": {"substrate": "Bi2MoO6", "film": "Sc2C", "fit": 1}, "method": "One abrupt interface between two stoichiometric slabs in vacuum, at 0 K, with the film strained to the substrate. Indices are on the axes of each space group's standard setting. Each crystal was relaxed beforehand in r²SCAN+rVV10 in VASP. The learned potential PET-MAD ranked its faces and endings, and with D3 chose the arrangement, and but for magnetic metals and some other magnets set the film's thinning and inner displacements and each slab's far face, which DFT holds as they are. r²SCAN+rVV10 in our DFT code (PAW, 480 eV, dipole correction) relaxed up to 6 Å on each side of the interface, and the same atoms of each slab alone, for up to three pairs of endings. The values are those of the pair with the highest work of separation less the cost of its two cuts, which is the potential's less what the bare slabs gain in DFT. Band edges are those of the unstrained bulk crystals in HSE06, plus any spin–orbit shift from r²SCAN in VASP, lined up by the atoms' potentials in each slab's middle, and followed to the interface along any field there.", "check_against_measurements": {"summary": "The barriers were compared with published measurements on 249 pairs, whatever face was measured and with a pair's two barriers related by its measured gap, and were 0.45 eV off for electrons and 0.53 for holes (root mean square), with the largest misses on wide gaps. Their differences between two substrates under one metal beat predicting none, though for electrons only narrowly without the gaps of over 5 eV, but those between two metals on one substrate didn't: they were 0.44 eV off against 0.38, though 70% of those measured at 0.2 eV or more had the right sign. The works were compared with those of 62 pairs, mostly from liquid drops on ceramics or glass and then raised by 28% (the median by which the solid metals' calculated surface energies exceed their liquids' measured surface tensions), and were 0.76 J/m² too high on average, most of all on nitrides, SiC and diamond, and their differences were worse than predicting none (1.04 against 0.54 J/m²). The dipole is unchecked. Where two metals' barriers were calculated to differ by 0.65 eV or more, the measured difference was typically a third of that, so a ranking of metals is the calculation's, and may not hold in real contacts. The 25 electron barriers that were calculated at 0.6 eV or less, with 1.5 eV or more for holes, were 0.5 eV too low on average. About a fifth of the library was added after this comparison: most of its magnets, ordered alloys and semimetals, every crystal of over 24 atoms, and those with Pr, Nd or a noble gas. Eleven electron barriers with those metals, seven of them Cr's, were then 0.77 eV off, or 0.43 without Cr on BN, which was 2.2 eV too low. Three more were stopped unfinished.", "properties": {"electron barrier": {"bar": "missed, with an error in a change of substrate of 0.63 eV, against a bar of 0.40 and 1.31 for predicting no change", "least_change_taken_as_resolved": "0.65 eV"}, "hole barrier": {"bar": "missed, with an error in a change of substrate of 0.80 eV, against a bar of 0.40 and 1.71 for predicting no change", "least_change_taken_as_resolved": "0.8 eV"}}, "failed": {"a barrier's change between two metals on one substrate": "an error of 0.44 eV, against a bar of 0.40 and 0.38 for predicting no change", "work of separation": "an error in a change of 1.04 J/m², against a bar of 0.45 and 0.54 for predicting no change"}}, "known_limit": "Against measurements of liquid metals on crystals with a gap, this method's works of separation did worse than predicting no change. They are those of ideal, clean faces, and can be many times the measured ones, above all on diamond, SiC and nitrides.", "warnings": ["Only those faces of Bi₂MoO₆ that have small cells were tried, so it may have one of lower energy.", "Nothing tests how far the two crystals would react in time, or whether this interface could be grown. Other faces, endings or oxygen contents can give very different values."], "caution": "Some of these results are doubtful; see the notes after them.", "substrate": {"formula": "Bi2MoO6", "space_group": "Pca2_1", "lattice_lengths_A": [5.474, 16.184, 5.473], "face": "(110)", "cells_in_the_ending": 1, "outer_planes_before_relaxing": "O₂, Bi₂O at 0.7 Å, Mo₂O₅ at 1.6 Å, O at 1.9 Å (the cut goes through a plane of Bi₂O₃, and leaves it partly filled, with O₂)", "on_the_relaxed_bare_face": "each element's outermost atom lies at a depth of 0.0 Å for O, 0.6 Å for Bi and 1.3 Å for Mo", "hse06_gap_eV": 3.05, "r2scan_rvv10_gap_without_spin_orbit_coupling_eV": 2.25, "spin_orbit_coupling_included": true, "bare_ionisation_energy_eV": 6.92, "bare_electron_affinity_eV": 3.88}, "film": {"formula": "Sc2C", "space_group": "P-3m1", "lattice_lengths_A": [3.322, 3.322, 5.645], "face": "(0001)", "cells_in_the_ending": 1, "outer_planes_before_relaxing": "Sc, C at 1.2 Å, Sc at 2.5 Å", "on_the_relaxed_bare_face": "each element's outermost atom lies at a depth of 0.0 Å for Sc and 1.1 Å for C", "note": "The lattice lengths are the unstrained crystal's, and the bare levels the strained film's.", "bare_work_function_eV": 4.29}, "fit": "10 cells of Sc₂C(0001) on 1 of Bi₂MoO₆(110), with [1-100] along [001], in 93.5 Å² and 234 atoms; the film is strained by +2.9% and −4.9% in the plane and +0.4% along its normal", "values": {"electron_barrier_eV": 0.18, "hole_barrier_eV": 2.86, "work_of_separation_J_per_m2": 4.49, "shortest_distance_across_A": 2.02, "interface_dipole_eV": 0.23}, "standard_errors": {"work_of_separation_J_per_m2": 0.01, "electron_barrier_eV": 0.2, "hole_barrier_eV": 0.2, "interface_dipole_eV": 0.2, "shortest_distance_across_A": 0.01}, "definitions": {"electron_barrier_eV": "The substrate's conduction edge less the Fermi level.", "hole_barrier_eV": "The Fermi level less the substrate's valence edge.", "work_of_separation_J_per_m2": "The energy to part the interface into two relaxed slabs, with the film still strained.", "shortest_distance_across_A": "The shortest distance between an atom of the substrate and one of the film.", "interface_dipole_eV": "How far joining raises the film's levels against the substrate's, from where a common vacuum level puts them.", "standard_errors": "Rough allowances for tied endings, a field in a slab, charge in r²SCAN's bands or a semimetal's gap on the k-mesh. They aren't statistical, and leave out the method's own error."}, "search": ["the learned potential PET-MAD, with D3's dispersion, relaxed 32 placings of 2 pairs of endings, and has a work of separation of 4.48 J/m² for this one", "Bi₂MoO₆ ends, before relaxing and in one cell of its face, in O₂, Bi₂O at 0.7 Å, Mo₂O₅ at 1.6 Å, O at 1.9 Å (the cut goes through a plane of Bi₂O₃, and leaves it partly filled, with O₂)", "Sc₂C ends, before relaxing and in one cell of its face, in Sc, C at 1.2 Å, Sc at 2.5 Å"], "other_endings": ["in the same DFT with Bi₂MoO₆ ending in Bi₂O₃, O₃ at 0.9 Å, Mo₂O₃ at 1.1 Å, Bi₂O₂ at 2.0 Å, which ranks 0.01 J/m² behind: electron barrier 0.17 eV, hole barrier 2.88 eV, dipole +0.20 eV and work of separation 4.48 J/m², with a bare ionisation energy of 6.97 eV for Bi₂MoO₆ and Sc–O nearest across (its joined cell's furthest atom, of O, moved 2.70 Å; less sure, for charge in r²SCAN's own bands, a rearranged joined cell, a rearranged bare slab and the start of a reaction or of mixing)", "another pair of endings ties with the first, in this ranking or in the potential's alone, so its values could have come first"], "bonding": "shortest distance across 2.02 Å (Sc–O, the film's atom first); contacts within 1.17 times their covalent radii and 0.7 Å of both atoms' shortest: Sc–O 26.7 per nm² at 2.02–2.55 Å", "structure": {"cell_A": [[5.473, 0.0, 0.0], [0.0, 17.085, 0.0], [0.0, 0.0, 50.4]], "symbols": "O O Bi O Bi O O Mo Mo O O O O Bi O O Bi O O Bi O O Bi O O O O Mo Mo O O Bi O Bi O O O O Bi O Bi O O Mo Mo O O O O Bi O O Bi O O Bi O O Bi O O O O Mo Mo O O Bi O Bi O O O O Bi O Bi O O Mo Mo O O O O Bi O O Bi O O Bi O O Bi O O O O Mo Mo O O Bi O Bi O O O O Bi O Bi O O Mo Mo O O O O Bi O O Bi O O Bi O O Bi O O O O Mo Mo O O Bi O Bi O O Sc C Sc Sc C Sc Sc C Sc Sc C Sc Sc C Sc Sc C Sc Sc C Sc Sc C Sc Sc C Sc Sc C Sc Sc C Sc Sc C Sc Sc C Sc Sc C Sc Sc C Sc Sc C Sc Sc C Sc Sc C Sc Sc C Sc Sc C Sc Sc C Sc Sc C Sc Sc C Sc Sc C Sc Sc C Sc Sc C Sc Sc C Sc Sc C Sc Sc C Sc Sc C Sc", "substrate_atoms": 144, "positions_from_the_learned_potential_A": [[1.33, 10.66, 7.56], [1.81, 2.87, 7.29], [0.34, 16.86, 7.9], [4.07, 1.4, 7.8], [0.07, 8.24, 8.09], [3.45, 9.21, 8.62], [1.48, 6.68, 8.75], [2.73, 2.27, 8.59], [2.61, 10.86, 8.71], [4.45, 15.6, 8.86], [4.33, 6.66, 8.85], [1.59, 15.3, 8.8], [3.53, 12.23, 8.21], [0.14, 13.78, 9.53], [1.45, 1.08, 9.33], [3.13, 3.73, 9.53], [0.15, 5.05, 9.63], [1.66, 11.3, 10.21], [4.09, 1.37, 10.41], [2.82, 7.37, 10.27], [0.62, 8.84, 10.07], [4.31, 10.91, 10.47], [2.83, 15.92, 10.52], [0.54, 16.68, 11.23], [4.31, 14.23, 11.24], [1.57, 5.71, 11.26], [1.56, 14.16, 11.29], [0.05, 1.35, 11.41], [0.13, 10.17, 11.36], [4.32, 5.65, 11.36], [0.66, 3.07, 11.25], [2.77, 4.1, 12.1], [0.56, 11.59, 12.42], [2.79, 12.57, 12.32], [2.0, 9.34, 12.34], [2.05, 1.32, 12.51], [4.75, 9.19, 12.57], [4.79, 1.29, 13.02], [0.08, 15.03, 12.95], [3.34, 16.05, 13.08], [0.02, 6.43, 13.15], [3.25, 7.32, 13.73], [1.55, 4.82, 13.88], [2.84, 0.56, 13.89], [2.84, 9.12, 13.89], [4.35, 13.41, 13.91], [4.28, 4.79, 13.98], [1.61, 13.38, 13.98], [3.34, 10.88, 14.22], [0.08, 11.76, 14.74], [1.47, 17.04, 14.82], [3.25, 2.09, 14.85], [0.02, 3.15, 14.93], [1.47, 9.03, 15.0], [4.2, 16.82, 15.46], [2.75, 5.62, 15.53], [0.51, 6.68, 15.61], [4.2, 8.82, 15.64], [2.81, 14.09, 15.73], [0.6, 14.98, 16.24], [4.35, 12.48, 16.48], [1.55, 3.98, 16.49], [1.61, 12.45, 16.56], [0.1, 16.74, 16.57], [0.1, 8.21, 16.58], [4.28, 3.95, 16.58], [0.51, 1.45, 16.74], [2.75, 2.34, 17.31], [0.6, 9.81, 17.38], [2.81, 10.82, 17.51], [2.03, 7.6, 17.51], [2.03, 16.65, 17.68], [4.77, 7.45, 17.97], [4.77, 16.5, 18.14], [0.08, 13.28, 18.14], [3.34, 14.29, 18.26], [0.02, 4.67, 18.34], [3.25, 5.56, 18.91], [1.55, 3.07, 19.07], [2.84, 15.89, 19.07], [2.84, 7.36, 19.08], [4.35, 11.65, 19.09], [4.28, 3.03, 19.16], [1.61, 11.63, 19.17], [3.34, 9.12, 19.4], [0.08, 10.01, 19.92], [1.47, 15.28, 20.01], [3.25, 0.34, 20.03], [0.02, 1.39, 20.12], [1.47, 7.28, 20.19], [4.2, 15.07, 20.64], [2.75, 3.87, 20.72], [0.51, 4.92, 20.8], [4.2, 7.06, 20.83], [2.81, 12.34, 20.91], [0.6, 13.22, 21.43], [4.35, 10.72, 21.67], [1.55, 2.23, 21.67], [1.61, 10.7, 21.74], [0.1, 14.98, 21.76], [0.1, 6.46, 21.76], [4.28, 2.2, 21.77], [0.51, 16.78, 21.92], [2.74, 0.56, 22.39], [0.6, 8.05, 22.63], [2.88, 9.09, 22.72], [1.84, 5.68, 22.83], [2.02, 15.05, 23.23], [4.64, 5.7, 23.1], [4.68, 14.68, 23.25], [0.2, 11.44, 23.34], [3.06, 12.43, 23.74], [0.03, 2.99, 23.39], [3.34, 3.72, 24.05], [1.55, 1.41, 24.28], [2.83, 14.03, 24.45], [2.88, 5.58, 24.28], [4.42, 9.85, 24.35], [4.35, 1.28, 24.29], [1.63, 9.9, 24.39], [3.19, 7.36, 24.42], [0.3, 8.2, 24.94], [1.51, 13.82, 25.66], [4.1, 14.67, 25.66], [0.26, 16.87, 25.22], [1.54, 5.18, 25.55], [4.95, 12.16, 26.22], [2.96, 2.3, 25.73], [5.41, 3.01, 26.13], [4.33, 5.49, 25.83], [3.18, 10.63, 26.34], [1.04, 12.76, 28.46], [3.77, 11.14, 28.59], [1.27, 2.74, 28.5], [1.1, 9.53, 28.63], [5.38, 13.71, 27.01], [0.1, 4.65, 26.8], [3.96, 1.05, 28.51], [0.68, 15.34, 27.97], [3.19, 16.62, 26.96], [1.0, 5.66, 28.24], [3.68, 7.87, 27.19], [4.14, 4.31, 28.32], [3.88, 14.06, 28.28], [2.46, 4.33, 43.11], [1.58, 2.62, 41.93], [3.42, 2.62, 40.65], [3.77, 4.34, 37.7], [2.88, 2.63, 36.45], [4.72, 2.63, 35.21], [3.87, 4.32, 32.02], [3.04, 2.61, 30.93], [4.9, 2.63, 29.42], [2.46, 7.75, 43.11], [1.58, 6.04, 41.93], [3.42, 6.04, 40.65], [3.77, 7.75, 37.7], [2.88, 6.04, 36.45], [4.72, 6.04, 35.21], [3.81, 7.7, 31.97], [2.99, 6.0, 30.83], [4.82, 5.92, 29.55], [5.2, 6.04, 43.11], [4.31, 4.33, 41.93], [0.68, 4.33, 40.65], [1.03, 6.05, 37.7], [0.14, 4.34, 36.45], [1.99, 4.34, 35.21], [1.15, 6.02, 32.01], [0.29, 4.33, 30.94], [2.14, 4.33, 29.45], [2.46, 11.16, 43.11], [1.58, 9.45, 41.93], [3.42, 9.45, 40.65], [3.77, 11.17, 37.7], [2.88, 9.46, 36.45], [4.72, 9.46, 35.21], [3.74, 11.13, 32.1], [2.93, 9.4, 30.96], [4.76, 9.59, 29.52], [5.2, 9.45, 43.11], [4.31, 7.75, 41.93], [0.68, 7.74, 40.65], [1.03, 9.46, 37.7], [0.14, 7.75, 36.45], [1.99, 7.75, 35.21], [1.05, 9.4, 32.07], [0.22, 7.69, 30.88], [1.87, 7.86, 29.48], [2.46, 14.58, 43.11], [1.58, 12.87, 41.93], [3.42, 12.87, 40.65], [3.77, 14.59, 37.7], [2.88, 12.88, 36.45], [4.72, 12.88, 35.21], [3.82, 14.6, 31.95], [2.92, 12.85, 30.99], [4.7, 12.72, 29.6], [5.2, 12.87, 43.11], [4.31, 11.16, 41.93], [0.68, 11.16, 40.65], [1.03, 12.88, 37.7], [0.14, 11.17, 36.45], [1.99, 11.17, 35.21], [1.05, 12.89, 32.06], [0.18, 11.13, 31.05], [1.96, 11.14, 29.54], [2.46, 0.91, 43.11], [1.58, 16.29, 41.93], [3.42, 16.29, 40.65], [3.77, 0.92, 37.7], [2.88, 16.29, 36.45], [4.72, 16.29, 35.21], [3.9, 0.85, 31.94], [3.0, 16.26, 30.72], [4.81, 16.23, 29.4], [5.2, 16.29, 43.11], [4.31, 14.58, 41.93], [0.68, 14.58, 40.65], [1.03, 16.3, 37.7], [0.14, 14.59, 36.45], [1.99, 14.59, 35.21], [1.16, 16.26, 31.89], [0.23, 14.57, 30.89], [2.03, 14.43, 29.34], [5.2, 2.62, 43.11], [4.31, 0.91, 41.93], [0.68, 0.91, 40.65], [1.03, 2.63, 37.7], [0.14, 0.92, 36.45], [1.99, 0.92, 35.21], [1.13, 2.61, 32.02], [0.32, 0.9, 30.85], [2.15, 1.15, 29.5]], "relaxed_positions_A": [[1.33, 10.66, 7.56], [1.81, 2.87, 7.29], [0.34, 16.86, 7.9], [4.07, 1.4, 7.8], [0.07, 8.24, 8.09], [3.45, 9.21, 8.62], [1.48, 6.68, 8.75], [2.73, 2.27, 8.59], [2.61, 10.86, 8.71], [4.45, 15.6, 8.86], [4.33, 6.66, 8.85], [1.59, 15.3, 8.8], [3.53, 12.23, 8.21], [0.14, 13.78, 9.53], [1.45, 1.08, 9.33], [3.13, 3.73, 9.53], [0.15, 5.05, 9.63], [1.66, 11.3, 10.21], [4.09, 1.37, 10.41], [2.82, 7.37, 10.27], [0.62, 8.84, 10.07], [4.31, 10.91, 10.47], [2.83, 15.92, 10.52], [0.54, 16.68, 11.23], [4.31, 14.23, 11.24], [1.57, 5.71, 11.26], [1.56, 14.16, 11.29], [0.05, 1.35, 11.41], [0.13, 10.17, 11.36], [4.32, 5.65, 11.36], [0.66, 3.07, 11.25], [2.77, 4.1, 12.1], [0.56, 11.59, 12.42], [2.79, 12.57, 12.32], [2.0, 9.34, 12.34], [2.05, 1.32, 12.51], [4.75, 9.19, 12.57], [4.79, 1.29, 13.02], [0.08, 15.03, 12.95], [3.34, 16.05, 13.08], [0.02, 6.43, 13.15], [3.25, 7.32, 13.73], [1.55, 4.82, 13.88], [2.84, 0.56, 13.89], [2.84, 9.12, 13.89], [4.35, 13.41, 13.91], [4.28, 4.79, 13.98], [1.61, 13.38, 13.98], [3.34, 10.88, 14.22], [0.08, 11.76, 14.74], [1.47, 17.04, 14.82], [3.25, 2.09, 14.85], [0.02, 3.15, 14.93], [1.47, 9.03, 15.0], [4.2, 16.82, 15.46], [2.75, 5.62, 15.53], [0.51, 6.68, 15.61], [4.2, 8.82, 15.64], [2.81, 14.09, 15.73], [0.6, 14.98, 16.24], [4.35, 12.48, 16.48], [1.55, 3.98, 16.49], [1.61, 12.45, 16.56], [0.1, 16.74, 16.57], [0.1, 8.21, 16.58], [4.28, 3.95, 16.58], [0.51, 1.45, 16.74], [2.75, 2.34, 17.31], [0.6, 9.81, 17.38], [2.81, 10.82, 17.51], [2.03, 7.6, 17.51], [2.03, 16.65, 17.68], [4.77, 7.45, 17.97], [4.77, 16.5, 18.14], [0.08, 13.28, 18.14], [3.34, 14.29, 18.26], [0.02, 4.67, 18.34], [3.25, 5.56, 18.91], [1.55, 3.07, 19.07], [2.84, 15.89, 19.07], [2.84, 7.36, 19.08], [4.35, 11.65, 19.09], [4.28, 3.03, 19.16], [1.61, 11.63, 19.17], [3.34, 9.12, 19.4], [0.08, 10.01, 19.92], [1.47, 15.28, 20.01], [3.25, 0.34, 20.03], [0.02, 1.39, 20.12], [1.47, 7.28, 20.19], [4.2, 15.07, 20.64], [2.75, 3.87, 20.72], [0.51, 4.92, 20.8], [4.2, 7.06, 20.83], [2.81, 12.34, 20.91], [0.6, 13.22, 21.43], [4.35, 10.72, 21.67], [1.55, 2.23, 21.67], [1.61, 10.7, 21.74], [0.1, 14.98, 21.76], [0.1, 6.46, 21.76], [4.28, 2.2, 21.77], [0.51, 16.78, 21.92], [2.74, 0.56, 22.43], [0.56, 8.09, 22.55], [2.84, 9.09, 22.76], [1.76, 5.76, 22.88], [1.94, 15.07, 23.24], [4.56, 5.67, 23.04], [4.58, 14.68, 23.21], [0.2, 11.41, 23.38], [3.01, 12.45, 23.7], [0.03, 2.99, 23.4], [3.3, 3.7, 24.03], [1.56, 1.42, 24.26], [2.89, 14.05, 24.41], [2.91, 5.58, 24.28], [4.37, 9.87, 24.37], [4.35, 1.29, 24.27], [1.55, 9.87, 24.38], [3.27, 7.36, 24.45], [0.17, 8.14, 24.95], [1.55, 13.83, 25.66], [4.14, 14.69, 25.69], [0.26, 16.86, 25.23], [1.53, 5.14, 25.55], [4.93, 12.14, 26.25], [2.99, 2.31, 25.72], [5.36, 2.95, 26.15], [4.34, 5.44, 25.81], [3.19, 10.7, 26.45], [1.09, 12.73, 28.46], [3.82, 11.12, 28.63], [1.33, 2.71, 28.48], [1.16, 9.54, 28.67], [5.47, 13.72, 26.98], [0.13, 4.62, 26.78], [4.0, 1.01, 28.48], [0.7, 15.29, 27.89], [3.16, 16.6, 26.97], [1.01, 5.61, 28.2], [3.72, 7.9, 27.24], [4.15, 4.32, 28.33], [3.93, 14.04, 28.32], [0.77, 4.3, 43.12], [-0.11, 2.59, 41.94], [1.73, 2.59, 40.66], [2.09, 4.31, 37.71], [1.19, 2.6, 36.46], [3.04, 2.6, 35.22], [3.93, 4.29, 32.0], [3.09, 2.59, 30.91], [4.94, 2.61, 29.39], [0.77, 7.71, 43.12], [-0.11, 6.01, 41.94], [1.73, 6.0, 40.66], [2.09, 7.72, 37.71], [1.19, 6.01, 36.46], [3.04, 6.01, 35.22], [3.88, 7.68, 32.0], [3.05, 5.99, 30.85], [4.86, 5.92, 29.56], [3.51, 6.01, 43.12], [2.63, 4.3, 41.94], [-1.01, 4.3, 40.66], [-0.65, 6.01, 37.71], [-1.54, 4.3, 36.46], [0.3, 4.3, 35.22], [1.2, 5.99, 32.01], [0.33, 4.32, 30.92], [2.19, 4.31, 29.42], [0.77, 11.13, 43.12], [-0.11, 9.42, 41.94], [1.73, 9.42, 40.66], [2.09, 11.14, 37.71], [1.19, 9.43, 36.46], [3.04, 9.43, 35.22], [3.81, 11.12, 32.13], [2.99, 9.39, 31.03], [4.81, 9.57, 29.58], [3.51, 9.42, 43.12], [2.63, 7.71, 41.94], [-1.01, 7.71, 40.66], [-0.65, 9.43, 37.71], [-1.54, 7.72, 36.46], [0.3, 7.72, 35.22], [1.12, 9.4, 32.12], [0.28, 7.68, 30.93], [1.95, 7.89, 29.56], [0.77, 14.55, 43.12], [-0.11, 12.84, 41.94], [1.73, 12.84, 40.66], [2.09, 14.56, 37.71], [1.19, 12.85, 36.46], [3.04, 12.85, 35.22], [3.89, 14.58, 31.96], [2.98, 12.84, 31.02], [4.76, 12.72, 29.62], [3.51, 12.84, 43.12], [2.63, 11.13, 41.94], [-1.01, 11.13, 40.66], [-0.65, 12.85, 37.71], [-1.54, 11.14, 36.46], [0.3, 11.14, 35.22], [1.11, 12.89, 32.07], [0.23, 11.13, 31.1], [1.99, 11.14, 29.6], [0.77, 0.88, 43.12], [-0.11, 16.26, 41.94], [1.73, 16.26, 40.66], [2.09, 0.89, 37.71], [1.19, 16.26, 36.46], [3.04, 16.26, 35.22], [3.96, 0.85, 31.92], [3.05, 16.23, 30.73], [4.82, 16.18, 29.4], [3.51, 16.26, 43.12], [2.63, 14.55, 41.94], [-1.01, 14.55, 40.66], [-0.65, 16.27, 37.71], [-1.54, 14.55, 36.46], [0.3, 14.55, 35.22], [1.21, 16.25, 31.87], [0.28, 14.56, 30.87], [2.09, 14.39, 29.36], [3.51, 2.59, 43.12], [2.63, 0.88, 41.94], [-1.01, 0.88, 40.66], [-0.65, 2.6, 37.71], [-1.54, 0.89, 36.46], [0.3, 0.89, 35.22], [1.19, 2.6, 31.99], [0.36, 0.88, 30.83], [2.19, 1.12, 29.5]], "largest_force_eV_per_A": 0.141}, "notes_on_the_results": {"warnings": ["Bi₂MoO₆'s bare levels, and so the dipole, are those of its partly filled plane, and may be far from a real surface's. So may the line-up, where the crystals hardly bond.", "The Fermi level has reached r²SCAN's own conduction band, whose carriers hold it back, so the barriers are less sure. The edges are read just behind the relaxed atoms.", "The joined cell has rearranged, moving an atom of O in Bi₂MoO₆ by 2.8 Å and an atom of C in Sc₂C by 1.9 Å, and another search could end elsewhere.", "The crystals have begun to react or mix, and the values include that. These atoms have lost at least half of their shortest bonds to their own crystal, and are bonded to the other: 4 O of Bi₂MoO₆ (from Bi to Sc) and 2 Bi of Bi₂MoO₆ (from O to Sc).", "Alone, the slab of Sc₂C has rearranged, moving an atom of Sc by 1.6 Å, much as in the joined cell. Its bare levels are that slab's, and the work is measured against it."]}, "run_times": ["structure search with the learned potential PET-MAD and D3 (234 atoms): 1,513 s on 16 vCPUs (AMD EPYC).", "r²SCAN+rVV10 potentials and edges of a bulk crystal in our DFT code (36 atoms): 11 s on 16 vCPUs (AMD EPYC).", "HSE06 band edges of a bulk crystal in our DFT code (36 atoms): 47 s on 60 vCPUs (AMD EPYC).", "r²SCAN+rVV10 relaxation of a slab in our DFT code, 5 runs (144 to 234 atoms): 241 to 3,806 s each on 16 vCPUs (AMD EPYC).", "r²SCAN+rVV10 single point of a slab in our DFT code, 2 runs (234 atoms): 311 to 348 s each on 60 vCPUs (Intel Xeon).", "r²SCAN+rVV10 single point of a slab in our DFT code, 2 runs (144 atoms): 154 to 169 s each on 16 vCPUs (AMD EPYC).", "r²SCAN+rVV10 relaxation of a slab in our DFT code (90 atoms): 585 s on 16 vCPUs (AMD EPYC).", "r²SCAN+rVV10 single point of a slab in our DFT code (90 atoms): 205 s on 16 vCPUs (AMD EPYC)."]}